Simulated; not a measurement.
{"formula": "HfFeC", "space_group": "P-62m", "property": "Bader charges", "method": {"name": "r²SCAN, with Bader's analysis of the density", "program": "our DFT code", "known_error": "In our tests on over 100 crystals, our DFT code's and VASP's mean charges of an element differed by 0.01 e in the median, and by about 0.3 e at most, in perchlorates, where our DFT code's match a calculation with all the electrons."}, "notes": ["Sites are numbered by element in the order of the structure's list, and are given only where an element's atoms differ by 0.05 e or more.", "A Bader charge is not an oxidation state: in a salt it's usually smaller, and in an alloy it also counts how the atoms share the space.", "Our own script averages the atoms' charges, and gives any maximum of the density on a bond between two like atoms of a non-metal or metalloid to those atoms.", "Electrons between the atoms, as in an electride, count as an atom's unless the density has a maximum there.", "The values leave out spin–orbit coupling.", "The remaining notes are on the crystal's structure and ground state.", "A non-collinear magnetic order, of which none was calculated, may be lower.", "r²SCAN can give a metal moments that are too large, or that the real one lacks, and can choose the wrong order."], "caution": "The crystal's structure or ground state is in some doubt; see the notes after the results.", "values": {"mean_charges_e": {"Hf": 1.73, "Fe": -0.03, "C": -1.7}, "charges_of_unlike_sites_e": {"C1": -1.42, "C2": -1.84}, "mean_basin_volumes_Å3": {"Hf": 11.4, "Fe": 11.0, "C": 11.2}}, "structure": {"cell": {"a": 6.057, "c": 3.162}, "sites": [["Hf", "3f", 0.4085, 0, 0], ["Fe", "3g", 0.763, 0, 0.5], ["C", "1a", 0, 0, 0], ["C", "2d", "1/3", "2/3", 0.5]], "relaxed_in": "r²SCAN", "starting_structure": "a guess, made by putting other elements into a known structure and scaling its cell"}, "ground_state": {"method": "r²SCAN", "program": "our DFT code", "energy_above_hull_meV_per_atom": 445, "magnetic_order": "ferrimagnetic", "kind_of_order_is_decided_in_this_method": false}, "notes_on_the_results": {"notes": ["The remaining notes are on the crystal's structure and ground state.", "The magnetic order is undecided, since the lowest states are too close to rank with confidence.", "In its magnetic order, a distortion strains the crystal by up to 0.3% and shifts atoms by up to 0.02 Å, which is averaged out in the structure that is given."]}, "run_times": {"this_property": ["Our DFT code, r²SCAN single point with Bader charges (9 atoms, 1,024 k-points, spin-polarised): 80 s on 16 vCPUs (AMD EPYC)."]}}